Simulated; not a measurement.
{"series": "added HX (5.4 per nm²), on bare amorphous Al₂O₃", "what_changes": "the halogen X", "about": "These values are gathered from the members' own records, and the series may have further members that aren't given here. A pair of members is compared in the methods that have both. The methods disagree on it if two put it in opposite orders, each by more than any stated margin, and it's otherwise too close to tell if one is within that margin. Signs are counted likewise. A percentage is null where the mean size is within the margin. Agreement between methods doesn't show that they're right.", "quantities": [{"quantity": "the mean energy of HX(g) → HX(surface, split or whole), in eV", "methods_and_checks": ["r²SCAN+rVV10, on the lowest structures that a search on learned potentials and DFT's relaxations found. A mean or a change counts from the starting surface. RPBE, rev-vdW-DF2 and HSE06 are single points on the r²SCAN+rVV10 structures and lattice, and of those only rev-vdW-DF2 has dispersion. The cell keeps the untreated lattice, so a modified layer can be strained. Energies have no zero-point, thermal or spin–orbit terms, and none is a barrier. These values haven't been checked against measurements."], "members": [{"member": "F", "note": "Back bonds broken in the cell: 5. Added atoms that lie beneath a neighbour, other than H on N, O or a halogen: 1. Atoms other than H, N, O, S and halogens that lie over 1.2 Å from the starting places that they best match: 1 Al (up to 1.5 Å). Still whole: 0 of the 6 HF. New bonds among the surface's own atoms: 4 Al–O. Its own record lists a doubt.", "r²SCAN+rVV10": -1.89, "RPBE": -1.16, "rev-vdW-DF2": -1.65, "HSE06": -1.58}, {"member": "Cl", "note": "Back bonds broken in the cell: 12. Added atoms that lie beneath a neighbour, other than H on N, O or a halogen: 0. Atoms other than H, N, O, S and halogens that lie over 1.2 Å from the starting places that they best match: 4 Al (up to 4.8 Å; 2 lifted by over 1.5 Å, and at most 2.7). Still whole: 0 of the 6 HCl. New bonds among the surface's own atoms: 12 Al–O.", "r²SCAN+rVV10": -1.58, "RPBE": -1.08, "rev-vdW-DF2": -1.43, "HSE06": -1.38}, {"member": "Br", "note": "Back bonds broken in the cell: 12. Added atoms that lie beneath a neighbour, other than H on N, O or a halogen: 0. Atoms other than H, N, O, S and halogens that lie over 1.2 Å from the starting places that they best match: 4 Al (up to 4.9 Å; 2 lifted by over 1.5 Å, and at most 2.7). Still whole: 0 of the 6 HBr. New bonds among the surface's own atoms: 12 Al–O.", "r²SCAN+rVV10": -1.57, "RPBE": -1.01, "rev-vdW-DF2": -1.4, "HSE06": -1.35}], "agreement": {"margin": 0.03, "all methods": {"on_each_member's_sign": {"agree": 3, "disagree": 0}, "on_each_pair's_order": {"agree": 2, "disagree": 0, "too_close_to_tell": 1}}, "RPBE against r²SCAN+rVV10": {"on_each_member's_sign": {"agree": 3, "disagree": 0}, "on_each_pair's_order": {"agree": 2, "disagree": 0, "too_close_to_tell": 1}, "mean_difference": 0.597, "mean_absolute_difference_as_percent_of_the_mean_size": 35.5, "mean_absolute_difference_in_changes_between_members_as_percent_of_their_mean_size": 71.9}, "rev-vdW-DF2 against r²SCAN+rVV10": {"on_each_member's_sign": {"agree": 3, "disagree": 0}, "on_each_pair's_order": {"agree": 2, "disagree": 0, "too_close_to_tell": 1}, "mean_difference": 0.187, "mean_absolute_difference_as_percent_of_the_mean_size": 11.1, "mean_absolute_difference_in_changes_between_members_as_percent_of_their_mean_size": 28.1}, "HSE06 against r²SCAN+rVV10": {"on_each_member's_sign": {"agree": 3, "disagree": 0}, "on_each_pair's_order": {"agree": 2, "disagree": 0, "too_close_to_tell": 1}, "mean_difference": 0.243, "mean_absolute_difference_as_percent_of_the_mean_size": 14.5, "mean_absolute_difference_in_changes_between_members_as_percent_of_their_mean_size": 34.4}}}, {"quantity": "the rise of the vacuum level over the slab's inside, in eV", "methods_and_checks": ["r²SCAN+rVV10, on the lowest structures that a search on learned potentials and DFT's relaxations found. A mean or a change counts from the starting surface. RPBE, rev-vdW-DF2 and HSE06 are single points on the r²SCAN+rVV10 structures and lattice, and of those only rev-vdW-DF2 has dispersion. The cell keeps the untreated lattice, so a modified layer can be strained. Energies have no zero-point, thermal or spin–orbit terms, and none is a barrier. These values haven't been checked against measurements. A rebuilt layer's shift of levels depends on the structure that its search ended in, which all the methods share. In 76 such layers a second search moved it by a mean 22% (0.24 eV) in r²SCAN+rVV10, and by up to 2 eV, with a change of sign. It moved 78 plain overlayers' shifts by a mean 4%, and seven of those by 0.05 to 0.5 eV."], "members": [{"member": "F", "note": "Its own record lists a doubt.", "r²SCAN+rVV10": -0.91, "RPBE": -0.86, "rev-vdW-DF2": -0.88, "HSE06": -0.91}, {"member": "Cl", "r²SCAN+rVV10": 0.75, "RPBE": 0.8, "rev-vdW-DF2": 0.7, "HSE06": 0.79}, {"member": "Br", "r²SCAN+rVV10": 0.75, "RPBE": 0.78, "rev-vdW-DF2": 0.67, "HSE06": 0.78}], "agreement": {"margin": 0.03, "all methods": {"on_each_member's_sign": {"agree": 3, "disagree": 0}, "on_each_pair's_order": {"agree": 2, "disagree": 0, "too_close_to_tell": 1}}, "RPBE against r²SCAN+rVV10": {"on_each_member's_sign": {"agree": 3, "disagree": 0}, "on_each_pair's_order": {"agree": 2, "disagree": 0, "too_close_to_tell": 1}, "mean_difference": 0.0433, "mean_absolute_difference_as_percent_of_the_mean_size": 5.4, "mean_absolute_difference_in_changes_between_members_as_percent_of_their_mean_size": 1.2}, "rev-vdW-DF2 against r²SCAN+rVV10": {"on_each_member's_sign": {"agree": 3, "disagree": 0}, "on_each_pair's_order": {"agree": 2, "disagree": 0, "too_close_to_tell": 1}, "mean_difference": -0.0333, "mean_absolute_difference_as_percent_of_the_mean_size": 6.6, "mean_absolute_difference_in_changes_between_members_as_percent_of_their_mean_size": 6.6}, "HSE06 against r²SCAN+rVV10": {"on_each_member's_sign": {"agree": 3, "disagree": 0}, "on_each_pair's_order": {"agree": 2, "disagree": 0, "too_close_to_tell": 1}, "mean_difference": 0.0233, "mean_absolute_difference_as_percent_of_the_mean_size": 2.9, "mean_absolute_difference_in_changes_between_members_as_percent_of_their_mean_size": 2.4}}}, {"quantity": "the energy to take off AlX₃(g), in eV", "methods_and_checks": ["r²SCAN+rVV10. Each value is one local removal from the lowest structure that a search found, with ligands from within 5 Å. What stays behind was only relaxed, so a value is an upper bound, and can jump by several eV between members with the atom that was within reach and how well its hole heals. All the methods share those structures, so their agreement doesn't make such a jump a trend in etching. None has been checked against a measurement. RPBE, rev-vdW-DF2 and HSE06 are single points on the r²SCAN+rVV10 structures and lattice, and of those only rev-vdW-DF2 has dispersion. The cell keeps the untreated lattice, so a modified layer can be strained. Energies have no zero-point, thermal or spin–orbit terms, and none is a barrier."], "members": [{"member": "F", "note": "Bonds cut: 3 Al–O and 4 Al–F. It had 1 of its 3 ligands, and took 2 from other atoms. Its own record lists a doubt.", "r²SCAN+rVV10": 5.78, "RPBE": 3.37, "rev-vdW-DF2": 4.99, "HSE06": 4.85}, {"member": "Cl", "note": "Bonds cut: 2 Al–O and 2 Al–Cl. It had 2 of its 3 ligands, and took 1 from other atoms. With the rest in its lowest known form it would be 3.51 eV in r²SCAN+rVV10.", "r²SCAN+rVV10": 3.72, "RPBE": 2.0, "rev-vdW-DF2": 3.3, "HSE06": 2.93}, {"member": "Br", "note": "Bonds cut: 2 Al–O and 2 Al–Br. It had 2 of its 3 ligands, and took 1 from other atoms.", "r²SCAN+rVV10": 3.65, "RPBE": 1.7, "rev-vdW-DF2": 3.21, "HSE06": 2.73}], "agreement": {"margin": 0.03, "all methods": {"on_each_member's_sign": {"agree": 3, "disagree": 0}, "on_each_pair's_order": {"agree": 3, "disagree": 0}}, "RPBE against r²SCAN+rVV10": {"on_each_member's_sign": {"agree": 3, "disagree": 0}, "on_each_pair's_order": {"agree": 3, "disagree": 0}, "mean_difference": -2.03, "mean_absolute_difference_as_percent_of_the_mean_size": 46.2, "mean_absolute_difference_in_changes_between_members_as_percent_of_their_mean_size": 32.4}, "rev-vdW-DF2 against r²SCAN+rVV10": {"on_each_member's_sign": {"agree": 3, "disagree": 0}, "on_each_pair's_order": {"agree": 3, "disagree": 0}, "mean_difference": -0.55, "mean_absolute_difference_as_percent_of_the_mean_size": 12.5, "mean_absolute_difference_in_changes_between_members_as_percent_of_their_mean_size": 17.4}, "HSE06 against r²SCAN+rVV10": {"on_each_member's_sign": {"agree": 3, "disagree": 0}, "on_each_pair's_order": {"agree": 3, "disagree": 0}, "mean_difference": -0.88, "mean_absolute_difference_as_percent_of_the_mean_size": 20.1, "mean_absolute_difference_in_changes_between_members_as_percent_of_their_mean_size": 6.6}}}, {"quantity": "the energy to take off H₂O(g), in eV", "methods_and_checks": ["r²SCAN+rVV10. Each value is one local removal from the lowest structure that a search found, with ligands from within 5 Å. What stays behind was only relaxed, so a value is an upper bound, and can jump by several eV between members with the atom that was within reach and how well its hole heals. All the methods share those structures, so their agreement doesn't make such a jump a trend in etching. None has been checked against a measurement. RPBE, rev-vdW-DF2 and HSE06 are single points on the r²SCAN+rVV10 structures and lattice, and of those only rev-vdW-DF2 has dispersion. The cell keeps the untreated lattice, so a modified layer can be strained. Energies have no zero-point, thermal or spin–orbit terms, and none is a barrier."], "members": [{"member": "F", "note": "Bonds cut: 3 Al–O and 2 O–H. It had none of its 2 ligands, and took 2 from other atoms. Its own record lists a doubt.", "r²SCAN+rVV10": 1.44, "RPBE": -0.02, "rev-vdW-DF2": 1.05, "HSE06": 0.87}, {"member": "Cl", "note": "Bonds cut: 2 Al–O and 1 O–H. It had 1 of its 2 ligands, and took 1 from other atoms. With the rest in its lowest known form it would be 1.86 eV in r²SCAN+rVV10.", "r²SCAN+rVV10": 2.97, "RPBE": 1.93, "rev-vdW-DF2": 2.65, "HSE06": 2.58}, {"member": "Br", "note": "Bonds cut: 2 Al–O and 1 O–H. It had 1 of its 2 ligands, and took 1 from other atoms. With the rest in its lowest known form it would be 2.61 eV in r²SCAN+rVV10.", "r²SCAN+rVV10": 2.98, "RPBE": 1.92, "rev-vdW-DF2": 2.65, "HSE06": 2.59}], "agreement": {"margin": 0.03, "all methods": {"on_each_member's_sign": {"agree": 2, "disagree": 0, "too_close_to_tell": 1}, "on_each_pair's_order": {"agree": 2, "disagree": 0, "too_close_to_tell": 1}}, "RPBE against r²SCAN+rVV10": {"on_each_member's_sign": {"agree": 2, "disagree": 0, "too_close_to_tell": 1}, "on_each_pair's_order": {"agree": 2, "disagree": 0, "too_close_to_tell": 1}, "mean_difference": -1.19, "mean_absolute_difference_as_percent_of_the_mean_size": 48.2, "mean_absolute_difference_in_changes_between_members_as_percent_of_their_mean_size": 27.3}, "rev-vdW-DF2 against r²SCAN+rVV10": {"on_each_member's_sign": {"agree": 3, "disagree": 0}, "on_each_pair's_order": {"agree": 2, "disagree": 0, "too_close_to_tell": 1}, "mean_difference": -0.347, "mean_absolute_difference_as_percent_of_the_mean_size": 14.1, "mean_absolute_difference_in_changes_between_members_as_percent_of_their_mean_size": 4.5}, "HSE06 against r²SCAN+rVV10": {"on_each_member's_sign": {"agree": 3, "disagree": 0}, "on_each_pair's_order": {"agree": 2, "disagree": 0, "too_close_to_tell": 1}, "mean_difference": -0.45, "mean_absolute_difference_as_percent_of_the_mean_size": 18.3, "mean_absolute_difference_in_changes_between_members_as_percent_of_their_mean_size": 11.7}}}]}